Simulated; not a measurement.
{"title": "A molecule parts over two of the surface's atoms (the etchant: HBr; the proton's relay: none; the surface: InP(100)-(2×2), ending in P dimers with one H each; the earlier steps: 1 × HBr on one P; the atoms to which its halves are drawn: In and PH₂)", "sort": "a molecule parts over two of the surface's atoms", "series": [{"series": "A molecule parts over two of the surface's atoms (the etchant: HX; the proton's relay: none; the surface: InP(100)-(2×2), ending in P dimers with one H each; the earlier steps: 1 × HX on one P; the atoms to which its halves are drawn: In and PH₂)", "what_changes": "the halogen X", "here": "Br"}], "method": "The structures were to be converged with r²SCAN+rVV10 on a slab, in the DFT code, after any search for them with a learned potential.", "no_result": "The step wasn't searched, since the relaxed surface has no open In and PH₂ side by side at the reacting atom. That is a limit of the search, and doesn't show that the step can't happen.", "run_times": ["search for the lowest product with the learned potential PET-MAD and D3(BJ) (82 atoms): 209 s on 16 vCPUs (AMD EPYC).", "r²SCAN+rVV10 relaxation, with the learned potential PET-MAD choosing the steps, 3 runs (80 to 82 atoms): 140 to 358 s each on 16 vCPUs (Intel Xeon, Intel Xeon Platinum 8488C).", "r²SCAN+rVV10 single point, with a search for lower electronic states, 3 runs (80 to 82 atoms): 188 to 269 s each on 16 vCPUs (AMD EPYC, Intel Xeon).", "r²SCAN+rVV10 relaxation of a molecule in the DFT code, with the learned potential PET-MAD choosing the steps (2 atoms): 11 s on 8 vCPUs (AMD EPYC).", "r²SCAN+rVV10 single point of a molecule in the DFT code, with a search for lower electronic states (2 atoms): 13 s on 8 vCPUs (AMD EPYC).", "relaxations with the learned potential PET-MAD and D3(BJ) (82 atoms): 119 s on 8 vCPUs (Intel Xeon)."]}